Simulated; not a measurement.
{"property": "ideal tensile strength", "host": "In", "host_structure": "body-centred tetragonal", "load": "tension along [1 0 0]", "series": ["Ideal strengths of body-centred tetragonal In", "The ideal strength of body-centred tetragonal crystals in tension along [1 0 0]"], "definition": "The crystal is stretched along [1 0 0], which is z, with its atoms and the other five stresses relaxed. The x axis is along [0 1 0]. The ideal strength is the first peak of the true stress against the engineering strain, along a path that keeps the cell's periodicity and the symmetry that the load leaves. It is an upper bound for a crystal with no defects, and real ones usually fail far below it.", "method": "r²SCAN, PBEsol and RPBE each relaxed the crystal and followed its own path, in VASP 6.6.1 (a patched build), in a cell of 1 atom with 27,000 k-points and Methfessel–Paxton smearing of 0.4 eV. All values are from plane waves to 600 eV and the PAW dataset In_d_GW. Stresses were corrected for the basis's Pulay stress. An optimiser of ours relaxed whatever the load's symmetry leaves free, until what was left should change the stress by about 1% or 0.02 GPa, though a point, even the peak, can be some 6% high where the crystal is about to give way. The highest point was then nudged, within that symmetry, and relaxed again more tightly. A fall of under 2% or 0.12 GPa isn't counted as a peak. The peak is the highest calculated point, so its strain can be off by half a step, and its stress can be about 2% low. The runs had no spin. There is no spin–orbit coupling, zero-point motion or temperature.", "known_errors": "On the cases calculated so far, the main method missed its check against published measurements, most of them taken from abstracts or at second hand: the limit in tension should be at least the strength of the best whiskers, nanowires and sheets, and was 2.4 times that at the median of 31 axes. But it was over 10% below in 5, mostly fcc metals along [1 1 0], whose measurements are themselves doubtful. Over all, the order was right in 84% of the pairs whose measurements differ by over 30%. In a sample of cases, a finer k-mesh with less smearing moved most peaks by under 1%, but several metals' by up to 7%. Where a curve pauses, the mesh can also decide whether that pause counts as the first peak, and so change the value severalfold. Single points in a second code, our DFT code, on the same structures gave most peak stresses within 2%, and all over 1 GPa within 6%. A metal's first slope is less certain than its peak. ", "doubts": ["Some of these results are doubtful; see the notes after them."], "peak_stress_GPa": {"r2SCAN": 0.3, "PBEsol": 0.17, "RPBE": 0.65}, "agreement": "The methods span 0.48 GPa, or 129% of their mean size.", "strain_at_the_peak_percent": {"r2SCAN": 2.5, "PBEsol": 2.1, "RPBE": 10.0}, "how_the_path_ends": {"r2SCAN": "The stress falls steeply or the crystal gives way between the peak and a strain of 2.8%.", "PBEsol": "The stress falls steeply or the crystal gives way between the peak and a strain of 2.5%. It then rises again, to at least 0.5 GPa at a strain of 7.5%.", "RPBE": "The stress passes through a smooth peak."}, "earlier_instability": "Whether a distortion that the path forbids sets in earlier wasn't tested.", "peak_stress_over_modulus_under_this_load_r2SCAN": 0.012, "unstrained_crystal": {"space_group": "I4/mmm (139)", "conventional_cell_to_which_the_indices_refer": {"r2SCAN": {"a_ang": 3.227, "c_ang": 5.043}, "PBEsol": {"a_ang": 3.222, "c_ang": 4.916}, "RPBE": {"a_ang": 3.437, "c_ang": 4.865}}, "modulus_under_this_load_from_the_elastic_constants_r2SCAN_GPa": 24.7, "the_same_from_a_parabola_through_the_path's_first_three_points_r2SCAN_GPa": 24.9, "structure_r2SCAN": {"cell_ang": [[1.614, 2.522, -1.614], [-1.614, 2.522, 1.614], [1.614, -2.522, 1.614]], "atoms_ang": ["In 0.000 0.000 0.000"]}}, "path_r2SCAN": {"columns": ["strain_percent", "stress_GPa", "energy_meV_per_atom", "volume_change_percent", "strain_along_x_percent", "strain_along_y_percent", "the_In–In_bond_that_stretches_most_ang"], "rows": ["0.0 | 0.0 | 0.0 | 0.0 | 0.0 | 0.0 | 3.227", "1.0 | 0.2 | 0.2 | 0.1 | 0.1 | -1.0 | 3.259", "1.75 | 0.27 | 0.5 | 0.2 | 0.6 | -2.1 | 3.284", "2.1 | 0.29 | 0.7 | 0.2 | 0.7 | -2.6 | 3.296", "2.5 | 0.3 | 0.9 | 0.2 | 1.0 | -3.1 | 3.308", "2.8 | 0.28 | 1.0 | 0.2 | 1.3 | -3.7 | 3.318"]}, "path_PBEsol_strain_percent_and_stress_GPa": "0.0 0.01; 1.0 0.16; 1.38 0.13; 1.75 0.15; 1.94 0.14; 2.1 0.17; 2.5 0.07", "path_RPBE_strain_percent_and_stress_GPa": "0.0 0.0; 1.0 0.06; 2.5 0.21; 5.0 0.43; 7.5 0.6; 8.8 0.64; 9.3 0.64; 10.0 0.65; 10.3 0.65; 10.6 0.64; 10.9 0.62; 11.2 0.64", "at_the_highest_stress_r2SCAN": {"space_group": "Immm (71)", "stresses_xx_yy_zz_yz_xz_xy_GPa_tension_positive": [-0.01, 0.0, 0.3, 0.0, 0.0, 0.0], "bonds_in_the_cell_with_their_lengths_unstrained_and_here_ang": ["1 In–In: 3.23 to 3.31", "1 In–In: 3.23 to 3.26", "4 In–In: 3.40 to 3.37"], "structure": {"cell_ang": [[1.629, 2.443, -1.654], [-1.629, 2.443, 1.654], [1.629, -2.443, 1.654]], "atoms_ang": ["In 0.000 0.000 0.000"]}}, "notes_on_the_results": {"doubts": ["The peak in r²SCAN, PBEsol and RPBE is under 1.5 GPa. The k-mesh can move a metal's stress by a few tenths of a GPa, so it is rough, and may be a ripple that hides a later peak.", "In PBEsol the structure changes abruptly, or the stress dips, just past 1.0% strain and 0.16 GPa, so its highest stress may be another form's.", "The functionals peak at very different strains, so they may not fail in the same way."]}, "run_times": ["r²SCAN relaxation of the crystal, in VASP (1 atoms): 994 s on 16 vCPUs (AMD EPYC).", "r²SCAN relaxations along the path, in VASP, 4 runs (1 atoms): 1,215 to 1,739 s each on 16 vCPUs (AMD EPYC, Intel Xeon).", "r²SCAN phonons and stiffness of the unstrained crystal, in VASP (32 atoms): 9,486 s on 32 vCPUs (AMD EPYC).", "PBEsol relaxation of the crystal, in VASP (1 atoms): 241 s on 16 vCPUs (AMD EPYC).", "PBEsol relaxations along the path, in VASP, 2 runs (1 atoms): 634 to 1,244 s each on 16 vCPUs (Intel Xeon).", "RPBE relaxation of the crystal, in VASP (1 atoms): 546 s on 16 vCPUs (AMD EPYC).", "RPBE relaxations along the path, in VASP, 4 runs (1 atoms): 617 to 1,525 s each on 16 vCPUs (AMD EPYC, Intel Xeon)."]}